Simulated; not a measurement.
{"material": "amorphous C₇₀H₃₀ at 2.062 g/cm³", "nominal_atomic_percent": {"C": 70.0, "H": 30.0}, "how_its_cells_were_made": "Learned potentials (NEPs) cooled 6 melts of about 127 atoms (starting temperature 4000 K) at 35 K/ps, at the stated density. Of several coolings of each, the amorphous one of lowest energy was annealed by the learned potential PET-MAD. The amorphous ones were 2 from NEP89. VASP, in r²SCAN+rVV10 without spin, then relaxed each glass's atoms at 0 K. Springs hindered gas molecules from forming while it was hot. The density is an input. So fast a quench leaves far more dangling bonds than a real film has, and the composition may really crystallise or unmix.", "no_result": "Its thermal conductivity was to be calculated by the theory of Allen and Feldman, in r²SCAN+rVV10 by our DFT code. Our mean needs 3 amorphous cells with a value, and it had 2.", "notes_on_the_results": {"remarks": ["4 of the 6 melts ended with crystallites or stacked layers, and are left out."]}, "run_times": ["r²SCAN+rVV10 relaxation, perturbation theory and Allen–Feldman sums in our DFT code (127 atoms): 464 s on 16 vCPUs (AMD EPYC).", "r²SCAN+rVV10 relaxation, perturbation theory with a field and Allen–Feldman sums in our DFT code (127 atoms): 553 s on 16 vCPUs (AMD EPYC)."]}